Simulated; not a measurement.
{"material": "amorphous Si₆₀Y₄₀ oxynitride with 14% N", "family": "silicate, aluminate and oxynitride glasses", "design": {"Al": 0, "Mg": 0, "Sr": 0, "La": 0, "Y": 40, "Sc": 0, "Ta": 0, "Ti": 0, "nitrogen": 14}, "nominal_atomic_percent": {"Si": 22.37, "Y": 14.91, "O": 53.94, "N": 8.78}, "method": "One small cell of this glass, which a learned potential quenched from the melt. r²SCAN in the DFT code relaxed the atoms without spin, in a cell whose volume the potential had set, and HSE06 was run on the result. A gap lies between a cell's highest filled and lowest empty levels at Γ, so tail and defect states count. The formation energy is from the elements' crystals and O₂ and N₂ molecules, with no correction. The quench is many orders of magnitude faster than any real melt's, and the glass has no hydrogen or pores, so a deposited film may be denser or lighter. This composition may crystallise, unmix or lose nitrogen when it is really melted.", "check_against_measurements": "None of these values has been checked against measurements.", "atoms_in_the_cell": {"N": 7, "O": 45, "Si": 18, "Y": 13}, "shows_crystalline_order": false, "formation_energy_ev_per_atom": -2.992, "r2scan_gap_ev": 3.606, "hse06_gap_ev": 4.455, "relaxation": {"converged": true, "steps": 12, "energy_change_ev": -0.217, "largest_force_left_ev_per_angstrom": 0.047}, "structure_from_the_learned_potential": {"cubic_cell_side_angstrom": 10.378, "positions_angstrom": {"N": [[4.644, 5.596, 3.796], [9.91, 0.565, 4.67], [8.77, 4.81, 0.528], [2.919, 8.652, 8.644], [0.388, 6.086, 5.395], [1.246, 3.903, 3.518], [1.079, 7.495, 0.06]], "O": [[4.369, 3.588, 8.774], [6.82, 7.998, 8.05], [7.359, 0.205, 8.418], [2.612, 6.614, 2.231], [7.887, 2.625, 1.959], [9.009, 8.882, 3.128], [9.257, 8.84, 8.627], [1.372, 4.837, 0.839], [7.926, 6.321, 6.305], [7.729, 2.681, 9.583], [8.645, 0.528, 0.486], [10.072, 6.552, 2.09], [1.79, 2.022, 1.514], [0.782, 0.155, 10.088], [4.919, 0.785, 6.349], [5.076, 5.544, 1.264], [6.228, 3.418, 7.088], [5.454, 7.143, 5.906], [6.052, 1.26, 0.51], [3.677, 0.721, 8.769], [7.0, 0.602, 4.59], [0.99, 8.479, 4.114], [1.02, 8.381, 6.618], [10.213, 2.891, 9.797], [4.471, 0.542, 3.71], [7.564, 6.005, 2.676], [0.193, 3.194, 5.879], [8.215, 9.328, 6.216], [0.738, 10.116, 2.209], [1.628, 6.153, 8.192], [4.089, 4.964, 6.405], [4.356, 3.137, 1.863], [9.013, 4.667, 8.146], [5.912, 5.746, 8.126], [5.447, 2.772, 4.466], [8.483, 1.637, 6.555], [4.954, 7.929, 2.073], [5.152, 9.261, 10.097], [2.113, 1.335, 5.078], [2.993, 7.203, 5.276], [9.032, 4.516, 4.354], [7.953, 7.428, 0.481], [0.782, 0.964, 7.172], [3.616, 6.366, 9.829], [3.091, 10.171, 0.829]], "Si": [[5.051, 4.41, 7.582], [3.655, 9.732, 9.652], [7.892, 9.213, 7.841], [0.305, 4.474, 4.731], [4.25, 6.177, 5.295], [10.354, 9.654, 3.598], [1.605, 0.515, 1.027], [5.455, 1.183, 4.863], [8.519, 6.168, 1.364], [0.623, 1.584, 5.661], [1.249, 6.391, 1.312], [2.314, 7.186, 9.242], [6.551, 6.782, 7.001], [4.268, 6.49, 2.419], [8.945, 3.895, 9.571], [7.579, 1.733, 0.648], [1.4, 7.46, 5.35], [8.365, 0.44, 5.468]], "Y": [[8.222, 3.798, 6.292], [5.666, 1.587, 8.428], [10.127, 6.784, 7.717], [5.162, 10.087, 1.854], [10.329, 3.392, 1.763], [9.683, 8.912, 0.606], [5.687, 7.175, 10.185], [8.838, 6.867, 4.224], [3.433, 4.225, 0.27], [2.682, 10.153, 6.922], [9.636, 1.04, 8.762], [3.094, 2.672, 3.523], [6.155, 4.065, 2.723]]}}, "structure_relaxed_by_dft": {"cubic_cell_side_angstrom": 10.378, "positions_angstrom": {"N": [[4.62, 5.672, 3.783], [9.892, 0.562, 4.656], [8.801, 4.798, 0.547], [2.959, 8.695, 8.639], [0.339, 6.014, 5.538], [1.309, 3.96, 3.558], [1.033, 7.423, 10.287]], "O": [[4.379, 3.612, 8.746], [6.839, 8.005, 8.009], [7.396, 0.198, 8.422], [2.612, 6.662, 2.119], [7.857, 2.641, 1.952], [8.915, 8.941, 3.031], [9.268, 8.82, 8.644], [1.369, 4.822, 0.815], [7.764, 6.256, 6.181], [7.771, 2.675, 9.559], [8.638, 0.529, 0.512], [10.094, 6.612, 2.028], [1.726, 1.931, 1.668], [0.784, 0.125, 10.16], [4.946, 0.808, 6.335], [5.087, 5.55, 1.261], [6.226, 3.455, 7.045], [5.318, 7.251, 5.948], [6.05, 1.278, 0.477], [3.73, 0.757, 8.766], [7.005, 0.622, 4.559], [0.647, 8.296, 4.218], [1.023, 8.378, 6.704], [10.249, 2.888, 9.812], [4.494, 0.529, 3.702], [7.624, 6.009, 2.692], [0.203, 3.145, 5.892], [8.235, 9.358, 6.217], [0.812, 9.942, 2.266], [1.816, 6.158, 8.102], [4.074, 4.99, 6.361], [4.326, 3.156, 1.846], [9.044, 4.683, 8.172], [5.861, 5.785, 8.098], [5.425, 2.777, 4.44], [8.446, 1.657, 6.556], [4.973, 7.942, 2.026], [5.189, 9.276, 10.093], [2.102, 1.279, 5.077], [2.895, 7.224, 5.224], [9.082, 4.476, 4.322], [7.957, 7.412, 0.477], [0.766, 0.903, 7.168], [3.649, 6.413, 9.873], [3.13, 10.186, 0.83]], "Si": [[5.037, 4.435, 7.54], [3.706, 9.768, 9.642], [7.923, 9.213, 7.835], [0.335, 4.449, 4.777], [4.189, 6.233, 5.275], [10.27, 9.618, 3.6], [1.618, 0.443, 1.106], [5.463, 1.197, 4.841], [8.537, 6.167, 1.363], [0.623, 1.54, 5.667], [1.24, 6.386, 1.229], [2.397, 7.207, 9.192], [6.476, 6.817, 6.96], [4.256, 6.52, 2.383], [8.986, 3.889, 9.59], [7.576, 1.748, 0.644], [1.309, 7.406, 5.46], [8.35, 0.468, 5.462]], "Y": [[8.261, 3.844, 6.302], [5.724, 1.623, 8.38], [10.237, 6.739, 7.946], [5.218, 10.094, 1.859], [10.335, 3.402, 1.857], [9.673, 8.893, 0.632], [5.717, 7.182, 10.184], [8.893, 6.876, 4.242], [3.433, 4.25, 0.245], [2.704, 10.156, 6.922], [9.665, 1.04, 8.81], [3.086, 2.646, 3.529], [6.116, 4.07, 2.726]]}}, "run_times": ["a learned potential's quench at 7 K/ps in LAMMPS, 4 melts to a run, 4 runs (397 to 402 atoms): 3,592 to 3,657 s each on 4 vCPUs (AMD EPYC).", "a learned potential's quench of 6 small cells in LAMMPS (78 atoms): 221 s on 4 vCPUs (AMD EPYC).", "r²SCAN relaxation, 6 runs (78 to 83 atoms): 23 to 76 s each on 16 vCPUs (Intel Xeon).", "r²SCAN single point, 6 runs (78 to 83 atoms): 7 to 12 s each on 16 vCPUs (Intel Xeon).", "HSE06 single point, 6 runs (78 to 83 atoms): 23 to 34 s each on 16 vCPUs (Intel Xeon)."]}